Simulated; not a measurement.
{"series": "The 180° wall on (100), with the tetragonal pattern kept and the polar layers in register, moving so that each oxygen stays within its own tetrahedron of cations, in Hf₀.₅Zr₀.₅O₂ (ordered, in planes that alternate along c), on its own relaxed lattice, with a defect at (0, 0, 0) and (0.25, −0.25, −0.25) of the non-polar parent's cell, in a supercell of 192 sites", "what_changes": "the defect", "about": "These values are gathered from the members' own records, and the series may have further members that aren't given here. A pair of members is compared in the methods that have both. The methods disagree on it if two put it in opposite orders, each by more than any stated margin, and it's otherwise too close to tell if one is within that margin. Signs are counted likewise. A percentage is null where the mean size is within the margin. Agreement between methods doesn't show that they're right.", "quantities": [{"quantity": "the defect's binding energy to the wall, in eV", "methods_and_checks": ["Plane-wave PAW DFT at 0 K in the DFT code. The structures are r²SCAN+rVV10's, and the other methods are single points on those, scaled to their own lattices. No measured binding energy was found. In cells of 1.5 to 2.25 times the area, those of 54 cases in wurtzites changed on average by 7% of their mean size (one more took another form), three in PbTiO₃ by 27% and nine in HfO₂ by 23%."], "members": [{"member": "Al in place of Hf paired with a vacancy of O, with a charge of +1", "note": "At 2 of its places the flat wall was no minimum, and all or part of it moved with no barrier. A free wall's step shifts one domain by 0.6 Å against the other. The fixed cell hinders that, which favours places midway through a step. The clean barrier in this cell is 11% below that of the same wall in its narrowest cell, for equal areas. At its lowest place the wall is partway through a step. Holding it there costs more for a larger area, so the binding depends on the defects' spacing.", "r²SCAN+rVV10": 0.47, "r²SCAN": 0.392, "PBEsol": 0.401, "LDA": 0.474, "HSE06": 0.326}, {"member": "La in place of Hf paired with a vacancy of O, with a charge of +1", "note": "In 1 of the 11 states, which are marked below, an atom has entered the vacancy's cage of counter-ions or gone over halfway to its site, or lies over 1.8 Å off the clean wall's path. Their energies include that hop, so no binding, barrier or difference between the domains is given that would rest on them. From 3 of its places all or part of the flat wall leant or moved, as it relaxed or in the search for lower forms. A free wall's step shifts one domain by 0.6 Å against the other. The fixed cell hinders that, which favours places midway through a step. The clean barrier in this cell is 11% below that of the same wall in its narrowest cell, for equal areas. At its lowest place the wall is partway through a step. Holding it there costs more for a larger area, so the binding depends on the defects' spacing.", "r²SCAN+rVV10": 0.359, "r²SCAN": 0.293, "PBEsol": 0.303, "LDA": 0.37, "HSE06": 0.235}, {"member": "Y in place of Hf paired with a vacancy of O, with a charge of +1", "note": "At 2 of its places the flat wall was no minimum, and all or part of it moved with no barrier. A free wall's step shifts one domain by 0.6 Å against the other. The fixed cell hinders that, which favours places midway through a step. The clean barrier in this cell is 11% below that of the same wall in its narrowest cell, for equal areas. At its lowest place the wall is partway through a step. Holding it there costs more for a larger area, so the binding depends on the defects' spacing.", "r²SCAN+rVV10": 0.648, "r²SCAN": 0.564, "PBEsol": 0.53, "LDA": 0.584, "HSE06": 0.481}], "agreement": {"margin": 0.02, "all methods": {"on_each_member's_sign": {"agree": 3, "disagree": 0}, "on_each_pair's_order": {"agree": 3, "disagree": 0}}, "r²SCAN against r²SCAN+rVV10": {"on_each_member's_sign": {"agree": 3, "disagree": 0}, "on_each_pair's_order": {"agree": 3, "disagree": 0}, "mean_difference": -0.076, "mean_absolute_difference_as_percent_of_the_mean_size": 15.4, "mean_absolute_difference_in_changes_between_members_as_percent_of_their_mean_size": 6.2}, "PBEsol against r²SCAN+rVV10": {"on_each_member's_sign": {"agree": 3, "disagree": 0}, "on_each_pair's_order": {"agree": 3, "disagree": 0}, "mean_difference": -0.081, "mean_absolute_difference_as_percent_of_the_mean_size": 16.5, "mean_absolute_difference_in_changes_between_members_as_percent_of_their_mean_size": 21.5}, "LDA against r²SCAN+rVV10": {"on_each_member's_sign": {"agree": 3, "disagree": 0}, "on_each_pair's_order": {"agree": 3, "disagree": 0}, "mean_difference": -0.0163, "mean_absolute_difference_as_percent_of_the_mean_size": 5.3, "mean_absolute_difference_in_changes_between_members_as_percent_of_their_mean_size": 26.0}, "HSE06 against r²SCAN+rVV10": {"on_each_member's_sign": {"agree": 3, "disagree": 0}, "on_each_pair's_order": {"agree": 3, "disagree": 0}, "mean_difference": -0.145, "mean_absolute_difference_as_percent_of_the_mean_size": 29.5, "mean_absolute_difference_in_changes_between_members_as_percent_of_their_mean_size": 14.9}}}]}